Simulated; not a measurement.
{"reaction": "SiH(CH3)3 + NH2 → Si(CH3)3 + NH3", "what": "Abstraction in the gas: NH2 takes H from Si.", "about": "One reaction of two uncharged molecules in the gas. The first is a precursor for atomic layer or chemical vapour deposition, a fragment of one or the product of its earlier exchanges, and the other a co-reactant, etchant, by-product or radical that it may meet. Such reactions run where doses overlap, and are only analogues of those on a surface. The reaction was listed by rule, so the same pair may react faster in another way, and its molecules may never have been made. Each is taken as a monomer, though some, such as BH3 and many of Al's, dimerise. Formulas show which atoms are joined, and no multiple bonds.", "method": {"program": "PySCF 2.15.1, in Gaussian basis sets with density fitting. Elements beyond Kr have scalar-relativistic core potentials, and lighter ones no relativity.", "search": "The learned potential OrbMol-v2 searched each molecule's shapes, conformers and spins. It sought the path from random guesses with the bonds half made, and by drawing the free molecules together, and followed each saddle down on both sides. Isomers of one complex are taken to interconvert freely.", "structures": "The lowest few forms of each molecule and the lowest path's saddles were relaxed in ωB97X-D3(BJ), in def2-TZVP with def2-SVP on C and H. So were that path's intermediates, and the reactants' complex and the deepest one where the potential binds them by over 34 kJ/mol, in one whole spin. That functional also gave the harmonic vibrations (by finite differences), the dipoles, the Mayer bond orders and the Hirshfeld charges, whose free atoms are spherical, spin-restricted Hartree–Fock ones.", "energies": "Single points on those structures in def2-TZVPD, with no counterpoise correction. ωB97M-V is the main method, and each molecule has the spin that is lowest in it. Open shells are unrestricted, and so is a singlet saddle, pair's complex or molecule with a partly filled d shell, where ωB97X-D3(BJ) finds that lower. Those states were tested for stability only in that functional, from which the others start. The d⁰ molecules of Cr, Ru and Os were tested too, unless a doubt says otherwise, but are taken as open shells only where all four functionals prefer that by 8 kJ/mol or more, since exact exchange favours it. Other singlet molecules are restricted and untested. r²SCAN has no exact exchange, and usually puts barriers too low. Spin–orbit coupling is left out, but for the levels of free O, OH and halogen atoms, which are from separate first-order PBE0 runs in our DFT code.", "CCSD(T)": "On restricted Hartree–Fock orbitals with a frozen core, in def2-TZVPP, plus MP2's change on going to def2-QZVPP. It isn't extrapolated to a complete basis. Transition metals' outer s and p shells, and the d shells of Ga to Br and In to I, are correlated in these valence bases with no counterpoise correction, which overbinds their saddles and complexes (by up to 26 kJ/mol, or 39%, in a few tests in MP2).", "thermal_terms": "Ideal gases at 1 bar, of rigid rotors with unscaled harmonic vibrations, each in one conformer. The entropy of modes under about 100 cm⁻¹ is damped by Grimme's formula. All the methods share these terms.", "rates": "Transition-state theory from the free reactants over each saddle, with Eckart's tunnelling. That is in series with their meeting, as hard spheres 5 Å across, and with the products' parting, by detailed balance with such a meeting (or for a single product, with its falling apart at kT/h). They're forward rates, in the limit of high pressure, with any complex in a steady state. An error of 10 kJ/mol changes one eightfold at 300 °C. The shared entropies' error can be tenfold too, and isn't in the spread."}, "known_errors": ["Against measurements on small molecules, ωB97M-V missed three of our five marks. Its reaction enthalpies are off by 7 kJ/mol on average (8%) in 27 cases with no transition metal, which passed, and by 20 (24%) in 14 with one, which missed. Its 16 rates of abstraction are off threefold on average, which passed. Its 12 other rates are off twentyfold, and their changes between like cases by 106%, which missed. The worst are its only two of transition metals: Ti(NMe2)4 with NH3 is ten million times too slow, for no known reason, and Fe(CO)4 with H2, which changes spin, 20,000 times too fast. Its 20 activation energies are off by 7 kJ/mol (42%), which missed. In that order CCSD(T), which lacks that Ti case, is off by 6%, 16%, elevenfold, eightfold and 21%. Four more cases have no calculated rate. Nearly all the rates are of silanes and germanes, and none is of Mo, W, Ru, Rh or Ir, nor of an exchange between centres, a silylation, an addition to an oxo or a transfer of O.", "In 47 random cases with a rate, most of them small, a separate search from other random starts gave one over ten times higher in 1 (2%), by 300,000 times, and over ten times lower in 2.", "DFT refines only the potential's lowest saddle for a stage, unless that fails. "], "molecules": {"SiH(CH3)3": {"spin": "singlet", "reacting_bonds": ["Si–H 1.49 Å, order 0.94"], "charges_e": ["Si +0.36"], "dipole_D": 0.64, "symmetry_number": 3}, "NH2": {"spin": "doublet", "dipole_D": 1.95, "symmetry_number": 2}, "Si(CH3)3": {"spin": "doublet", "dipole_D": 0.75, "symmetry_number": 3}, "NH3": {"spin": "singlet", "reacting_bonds": ["N–H 1.01 Å, order 1.00"], "charges_e": ["N -0.33"], "dipole_D": 1.7, "symmetry_number": 3}}, "reaction_enthalpy_at_298_K_kJ_mol": {"ωB97M-V": -47.3, "PW6B95-D3(BJ)": -55.4, "PBE0-D3(BJ)": -59.9, "r²SCAN-D4": -53.0, "CCSD(T)": -51.2, "range": "12.6 kJ/mol, 24% of their mean size", "signs": "agree"}, "of_which_zero_point_kJ_mol": 15.7, "reaction_entropy_at_298_K_J_mol_K": 3.6, "ωB97M-V_reaction_free_energy_at_1_bar_kJ_mol": {"100 °C": -48.6, "200 °C": -48.7, "300 °C": -48.8, "400 °C": -48.7}, "paths": [{"whole_spin": "doublet", "tries": 276, "path": "The lowest found. A lower one may exist.", "stages": [{"saddle_between": "the reactants' complex and the products' complex, by descents on the potential, whose saddle is like this one", "imaginary_mode_cm-1": "962i", "enthalpy_over_the_free_reactants_at_298_K_kJ_mol": {"ωB97M-V": 18.6, "PW6B95-D3(BJ)": 8.1, "PBE0-D3(BJ)": 1.2, "r²SCAN-D4": 0.2, "CCSD(T)": 22.1, "range": "21.9 kJ/mol, 218% of their mean size", "signs": "too near zero to tell"}, "of_which_zero_point_kJ_mol": 1.0, "entropy_at_298_K_J_mol_K": -108.3, "parting": ["Si–H 1.61 Å, order 0.70"], "forming": ["N–H 1.47 Å, order 0.33"], "other_bonds_between_the_two": ["Si–N 3.07 Å, order 0.14"], "charge_on_the_first_reactants_atoms_e": 0.09, "spin_on_them": 0.36, "structure_Å": "C 0.00 0.00 0.00; H -0.58 -0.90 -0.28; H 0.55 0.35 -0.89; H 0.74 -0.30 0.76; Si -1.12 1.35 0.67; H -2.16 1.75 -0.50; C -2.09 0.72 2.15; H -2.69 -0.16 1.89; H -2.77 1.50 2.54; H -1.40 0.44 2.96; C -0.13 2.87 1.12; H 0.42 3.26 0.25; H -0.78 3.67 1.49; H 0.61 2.64 1.91; N -3.24 1.93 -1.47; H -3.41 0.93 -1.63; H -3.96 2.19 -0.78"}]}], "rates": {"°C": [100, 200, 300, 400], "log10_rate_constant_cm3_per_molecule_and_s": {"ωB97M-V": [-14.5, -14.0, -13.6, -13.3], "PW6B95-D3(BJ)": [-13.1, -12.9, -12.7, -12.5], "PBE0-D3(BJ)": [-12.2, -12.2, -12.1, -12.0], "r²SCAN-D4": [-12.2, -12.1, -12.0, -12.0], "CCSD(T)": [-15.0, -14.4, -13.9, -13.6], "range": [2.8, 2.3, 1.9, 1.6]}, "ωB97M-V_log10_chance_per_collision": [-5.3, -4.8, -4.5, -4.2], "ωB97M-V_limited_at_300_°C_by": "a saddle", "ωB97M-V_tunnelling_factor_at_the_highest_saddle": [1.8, 1.5, 1.3, 1.2]}, "run_times": ["search over shapes, conformers and spins, with the learned potential OrbMol-v2, 4 runs (3 to 14 atoms): 9 to 17 s each on 4 vCPUs (AMD EPYC, Intel Xeon).", "ωB97X-D3(BJ) relaxations and vibrations, and single points in four functionals, in PySCF, 4 runs (3 to 14 atoms): 12 to 464 s each on 4 vCPUs (AMD EPYC).", "search for a reaction's path, with the learned potential OrbMol-v2, 2 runs (17 atoms): 170 to 597 s each on 16 vCPUs (AMD EPYC, Intel Xeon).", "ωB97X-D3(BJ) saddle search and vibrations, and single points in four functionals, in PySCF (17 atoms): 674 s on 8 vCPUs (AMD EPYC).", "CCSD(T) in a triple-zeta basis, and MP2 in that and a quadruple-zeta one, in PySCF, 2 runs (13 to 17 atoms): 1,891 to 5,966 s each on 16 vCPUs (AMD EPYC, Intel Xeon).", "CCSD(T) in a triple-zeta basis, and MP2 in that and a quadruple-zeta one, in PySCF (14 atoms): 525 s on 8 vCPUs (Intel Xeon).", "CCSD(T) in a triple-zeta basis, and MP2 in that and a quadruple-zeta one, in PySCF, 2 runs (3 to 4 atoms): 8 to 11 s each on 4 vCPUs (AMD EPYC)."]}